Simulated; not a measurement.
{"formula": "BaCu2F7", "space_group": "C2/c", "property": "Bader charges", "method": {"name": "r²SCAN, with Bader's analysis of the density", "program": "our DFT code", "known_error": "In our tests on over 100 crystals, our DFT code's and VASP's mean charges of an element differed by 0.01 e in the median, and by about 0.3 e at most, in perchlorates, where our DFT code's match a calculation with all the electrons."}, "notes": ["A Bader charge is not an oxidation state: in a salt it's usually smaller, and in an alloy it also counts how the atoms share the space.", "Our own script averages the atoms' charges, and gives any maximum of the density on a bond between two like atoms of a non-metal or metalloid to those atoms.", "Electrons between the atoms, as in an electride, count as an atom's unless the density has a maximum there.", "The remaining notes are on the crystal's structure and ground state.", "Without a U, r²SCAN can turn an insulating oxide or halide with moments into a metal.", "r²SCAN can give a metal moments that are too large, or that the real one lacks, and can choose the wrong order."], "values": {"mean_charges_e": {"Ba": 1.77, "Cu": 1.61, "F": -0.71}, "mean_basin_volumes_Å3": {"Ba": 23.0, "Cu": 7.7, "F": 12.7}}, "structure": {"cell": {"a": 10.549, "b": 9.834, "c": 5.563, "beta": 118.2}, "sites": [["Ba", "4e", 0, 0.186, 0.25], ["Cu", "8f", 0.1881, 0.3912, 0.879], ["F", "4e", 0, 0.6868, 0.25], ["F", "8f", 0.1289, 0.044, 0.0097], ["F", "8f", 0.1294, 0.45, 0.506], ["F", "8f", 0.2485, 0.2174, 0.7735]], "relaxed_in": "r²SCAN", "starting_structure": "a guess, made by putting other elements into another crystal's structure, and relaxing or resizing it with learned potentials"}, "ground_state": {"method": "r²SCAN", "program": "our DFT code", "energy_above_hull_meV_per_atom": 0, "magnetic_order": "antiferromagnetic"}, "run_times": {"this_property": ["Our DFT code, r²SCAN single point with Bader charges (40 atoms, 180 k-points, spin-polarised): 2.9 min on 16 vCPUs (AMD EPYC)."]}}